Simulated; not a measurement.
{"material": "Fddd TiGe₂(001) on I4/mmm Ca₂ZnN₂(001)", "family": "metals on semiconductors and insulators", "design": {"substrate": "Ca2ZnN2", "film": "TiGe2", "fit": 1}, "method": "One abrupt interface between two stoichiometric slabs in vacuum, at 0 K, with the film strained to the substrate. Indices are on the axes of each space group's standard setting. Each crystal was relaxed beforehand in r²SCAN+rVV10 in VASP. The learned potential PET-MAD ranked its faces and endings, and with D3 chose the arrangement, and but for magnetic metals and some other magnets set the film's thinning and inner displacements and each slab's far face, which DFT holds as they are. r²SCAN+rVV10 in our DFT code (PAW, 480 eV, dipole correction) relaxed up to 6 Å on each side of the interface, and the same atoms of each slab alone, for up to three pairs of endings. The values are those of the pair with the highest work of separation less the cost of its two cuts, which is the potential's less what the bare slabs gain in DFT. Band edges are those of the unstrained bulk crystals in HSE06, plus any spin–orbit shift from r²SCAN in VASP, lined up by the atoms' potentials in each slab's middle, and followed to the interface along any field there.", "check_against_measurements": {"summary": "The barriers were compared with published measurements on 249 pairs, whatever face was measured and with a pair's two barriers related by its measured gap, and were 0.45 eV off for electrons and 0.53 for holes (root mean square), with the largest misses on wide gaps. Their differences between two substrates under one metal beat predicting none, though for electrons only narrowly without the gaps of over 5 eV, but those between two metals on one substrate didn't: they were 0.44 eV off against 0.38, though 70% of those measured at 0.2 eV or more had the right sign. The works were compared with those of 62 pairs, mostly from liquid drops on ceramics or glass and then raised by 28% (the median by which the solid metals' calculated surface energies exceed their liquids' measured surface tensions), and were 0.76 J/m² too high on average, most of all on nitrides, SiC and diamond, and their differences were worse than predicting none (1.04 against 0.54 J/m²). The dipole is unchecked. Where two metals' barriers were calculated to differ by 0.65 eV or more, the measured difference was typically a third of that, so a ranking of metals is the calculation's, and may not hold in real contacts. The 25 electron barriers that were calculated at 0.6 eV or less, with 1.5 eV or more for holes, were 0.5 eV too low on average. About a fifth of the library was added after this comparison: most of its magnets, ordered alloys and semimetals, every crystal of over 24 atoms, and those with Pr, Nd or a noble gas. Eleven electron barriers with those metals, seven of them Cr's, were then 0.77 eV off, or 0.43 without Cr on BN, which was 2.2 eV too low. Three more were stopped unfinished.", "properties": {"electron barrier": {"bar": "missed, with an error in a change of substrate of 0.63 eV, against a bar of 0.40 and 1.31 for predicting no change", "least_change_taken_as_resolved": "0.65 eV"}, "hole barrier": {"bar": "missed, with an error in a change of substrate of 0.80 eV, against a bar of 0.40 and 1.71 for predicting no change", "least_change_taken_as_resolved": "0.8 eV"}}, "failed": {"a barrier's change between two metals on one substrate": "an error of 0.44 eV, against a bar of 0.40 and 0.38 for predicting no change", "work of separation": "an error in a change of 1.04 J/m², against a bar of 0.45 and 0.54 for predicting no change"}}, "known_limit": "Against measurements of liquid metals on crystals with a gap, this method's works of separation did worse than predicting no change. They are those of ideal, clean faces, and can be many times the measured ones, above all on diamond, SiC and nitrides. Our DFT code often warns that a k-mesh, which is shifted off Γ, lacks the crystal's symmetry. For 107 bulk crystals with that warning, the HSE06 gaps were within 0.1 eV of VASP's. Its effect on the slabs is untested.", "warnings": ["Nothing tests how far the two crystals would react in time, or whether this interface could be grown. Other faces, endings or oxygen contents can give very different values."], "caution": "Some of these results are doubtful; see the notes after them.", "substrate": {"formula": "Ca2ZnN2", "space_group": "I4/mmm", "lattice_lengths_A": [3.563, 3.563, 12.53], "face": "(001)", "cells_in_the_ending": 1, "outer_planes_before_relaxing": "CaN, Zn at 2.0 Å", "on_the_relaxed_bare_face": "each element's outermost atom lies at a depth of 0.0 Å for Ca, 0.2 Å for N and 2.0 Å for Zn", "hse06_gap_eV": 1.6, "r2scan_rvv10_gap_without_spin_orbit_coupling_eV": 0.94, "spin_orbit_coupling_included": true, "bare_ionisation_energy_eV": 2.53, "bare_electron_affinity_eV": 0.93}, "film": {"formula": "TiGe2", "space_group": "Fddd", "lattice_lengths_A": [5.016, 8.589, 8.74], "face": "(001)", "cells_in_the_ending": 1, "outer_planes_before_relaxing": "TiGe₂, TiGe₂ at 2.2 Å", "on_the_relaxed_bare_face": "each element's outermost atom lies at a depth of 0.0 Å for Ge and 0.7 Å for Ti", "note": "The lattice lengths are the unstrained crystal's, and the bare levels the strained film's.", "bare_work_function_eV": 4.28}, "fit": "3 cells of TiGe₂(001) on 5 of Ca₂ZnN₂(001), with [100] along [1-10], in 63.5 Å² and 154 atoms; the film is strained by +0.5% and −2.2% in the plane and +0.5% along its normal", "values": {"electron_barrier_eV": 0.51, "hole_barrier_eV": 1.09, "work_of_separation_J_per_m2": 1.3, "shortest_distance_across_A": 1.89, "interface_dipole_eV": 2.84}, "standard_errors": {}, "definitions": {"electron_barrier_eV": "The substrate's conduction edge less the Fermi level.", "hole_barrier_eV": "The Fermi level less the substrate's valence edge.", "work_of_separation_J_per_m2": "The energy to part the interface into two relaxed slabs, with the film still strained.", "shortest_distance_across_A": "The shortest distance between an atom of the substrate and one of the film.", "interface_dipole_eV": "How far joining raises the film's levels against the substrate's, from where a common vacuum level puts them."}, "search": ["the learned potential PET-MAD, with D3's dispersion, relaxed 32 placings, and has a work of separation of 1.43 J/m² for this one", "Ca₂ZnN₂ ends, before relaxing and in one cell of its face, in CaN, Zn at 2.0 Å", "TiGe₂ ends, before relaxing and in one cell of its face, in TiGe₂, TiGe₂ at 2.2 Å"], "other_endings": [], "bonding": "shortest distance across 1.89 Å (Ti–N, the film's atom first); contacts within 1.17 times their covalent radii and 0.7 Å of both atoms' shortest: Ti–N 3.2 per nm² at 1.89–1.93 Å, Ge–N 1.6 per nm² at 1.95 Å, Ge–Ca 7.9 per nm² at 2.82–3.10 Å, Ti–Ca 1.6 per nm² at 3.39 Å", "structure": {"cell_A": [[3.563, 3.563, 0.0], [-10.69, 7.127, 0.0], [0.0, 0.0, 50.4]], "symbols": "Ca N Zn N Ca Ca N Zn N Ca Ca N Zn N Ca Ca N Zn N Ca Ca N Zn N Ca Ca N Zn N Ca Ca N Zn N Ca Ca N Zn N Ca Ca N Zn N Ca Ca N Zn N Ca Ca N Zn N Ca Ca N Zn N Ca Ca N Zn N Ca Ca N Zn N Ca Ca N Zn N Ca Ca N Zn N Ca Ca N Zn N Ca Ca N Zn N Ca Ca N Zn N Ca Ca N Zn N Ca Ti Ge Ge Ti Ge Ge Ti Ge Ge Ti Ge Ge Ti Ge Ge Ti Ge Ge Ti Ge Ge Ti Ge Ge Ti Ge Ge Ti Ge Ge Ti Ge Ge Ti Ge Ge Ti Ge Ge Ti Ge Ge Ti Ge Ge Ti Ge Ge Ti Ge Ge Ti Ge Ge", "substrate_atoms": 100, "positions_from_the_learned_potential_A": [[-7.13, 7.13, 6.88], [-5.35, 8.91, 7.12], [-5.34, 8.91, 8.95], [-5.34, 8.91, 10.77], [-7.13, 7.13, 10.97], [-5.34, 8.91, 13.14], [-7.13, 7.13, 13.35], [-7.13, 7.13, 15.18], [-7.13, 7.13, 17.0], [-5.34, 8.91, 17.22], [-7.13, 7.13, 19.4], [-5.34, 8.91, 19.62], [-5.34, 8.91, 21.44], [-5.34, 8.91, 23.27], [-7.13, 7.13, 23.48], [-5.37, 8.92, 25.59], [-7.13, 7.13, 25.76], [-7.18, 7.11, 27.55], [-7.2, 7.07, 29.35], [-5.5, 8.94, 29.64], [-3.56, 3.56, 6.88], [-1.78, 5.35, 7.12], [-1.78, 5.35, 8.95], [-1.78, 5.34, 10.77], [-3.56, 3.56, 10.97], [-1.78, 5.34, 13.14], [-3.56, 3.56, 13.35], [-3.56, 3.56, 15.18], [-3.56, 3.56, 17.0], [-1.78, 5.34, 17.22], [-3.56, 3.56, 19.4], [-1.78, 5.34, 19.62], [-1.78, 5.34, 21.44], [-1.78, 5.34, 23.27], [-3.56, 3.56, 23.48], [-1.77, 5.35, 25.69], [-3.56, 3.57, 26.01], [-3.52, 3.6, 27.82], [-3.54, 3.65, 29.74], [-1.76, 5.44, 29.6], [-3.56, 7.13, 6.88], [-5.35, 5.35, 7.12], [-5.34, 5.35, 8.95], [-5.34, 5.34, 10.77], [-3.56, 7.13, 10.97], [-5.34, 5.34, 13.14], [-3.56, 7.13, 13.35], [-3.56, 7.13, 15.18], [-3.56, 7.13, 17.0], [-5.34, 5.34, 17.22], [-3.56, 7.13, 19.4], [-5.34, 5.34, 19.62], [-5.34, 5.34, 21.44], [-5.34, 5.34, 23.27], [-3.56, 7.13, 23.48], [-5.37, 5.35, 25.63], [-3.57, 7.11, 25.88], [-3.63, 7.07, 27.67], [-3.64, 7.09, 29.52], [-5.6, 5.42, 29.61], [0.0, 0.0, 6.88], [1.78, 1.78, 7.12], [1.78, 1.78, 8.95], [-8.91, 8.91, 10.77], [-7.13, 10.69, 10.97], [1.78, 1.78, 13.14], [3.56, 3.56, 13.35], [3.56, 3.56, 15.18], [-10.69, 7.13, 17.0], [1.78, 1.78, 17.22], [3.56, 3.56, 19.4], [1.78, 1.78, 19.62], [1.78, 1.78, 21.44], [1.78, 1.78, 23.27], [0.0, 0.0, 23.48], [-8.9, 8.9, 25.62], [-0.0, 0.01, 25.77], [-7.12, 10.67, 27.56], [-7.14, 10.64, 29.37], [-8.76, 8.74, 29.85], [0.0, 3.56, 6.88], [-1.78, 1.78, 7.12], [-1.78, 1.78, 8.95], [-1.78, 1.78, 10.77], [0.0, 3.56, 10.97], [-1.78, 1.78, 13.14], [-0.0, 3.56, 13.35], [0.0, 3.56, 15.18], [0.0, 3.56, 17.0], [-1.78, 1.78, 17.22], [0.0, 3.56, 19.4], [-1.78, 1.78, 19.62], [-1.78, 1.78, 21.44], [-1.78, 1.78, 23.27], [0.0, 3.56, 23.48], [-1.76, 1.77, 25.7], [0.01, 3.56, 26.11], [0.05, 3.57, 27.91], [0.07, 3.58, 29.86], [-1.57, 1.64, 29.69], [-1.58, 4.32, 43.36], [-3.52, 6.43, 43.51], [-5.59, 8.15, 43.52], [-3.96, 4.92, 41.32], [-3.21, 7.7, 41.27], [-5.9, 6.88, 41.27], [-4.55, 7.29, 39.11], [-6.51, 9.25, 39.12], [-2.6, 5.33, 39.12], [-2.17, 6.71, 36.92], [-4.92, 5.92, 36.98], [-4.12, 8.67, 37.01], [-1.67, 4.16, 34.7], [-3.6, 6.3, 34.77], [-5.49, 8.28, 34.84], [-8.18, 5.85, 32.78], [-3.82, 6.93, 31.44], [-5.65, 4.97, 32.5], [-6.33, 5.51, 43.36], [-8.27, 7.62, 43.51], [0.35, 2.21, 43.52], [-8.71, 6.1, 41.32], [-7.96, 8.89, 41.27], [0.04, 0.94, 41.27], [-9.31, 8.48, 39.11], [-0.57, 3.31, 39.12], [-7.35, 6.51, 39.12], [-6.91, 7.9, 36.98], [-9.7, 7.13, 36.87], [1.82, 2.74, 36.93], [-6.33, 5.59, 34.89], [-8.18, 7.58, 34.74], [0.43, 2.41, 34.71], [0.03, 3.63, 31.76], [-6.56, 7.77, 32.46], [0.83, 1.05, 32.59], [-7.52, 10.26, 43.36], [-2.33, 1.68, 43.51], [-4.4, 3.4, 43.52], [0.79, 3.73, 41.32], [-2.02, 2.95, 41.27], [-1.14, 5.69, 41.27], [-3.37, 2.54, 39.11], [-5.32, 4.5, 39.12], [2.16, 4.14, 39.12], [-1.0, 1.94, 36.9], [-0.33, 4.69, 36.97], [-2.99, 3.87, 36.92], [-7.51, 10.3, 34.68], [1.0, 4.97, 34.77], [-4.35, 3.57, 34.59], [-3.48, 3.77, 31.61], [-1.72, 1.86, 32.52], [-1.65, 5.54, 32.48]], "relaxed_positions_A": [[-7.13, 7.13, 6.88], [-5.35, 8.91, 7.12], [-5.34, 8.91, 8.95], [-5.34, 8.91, 10.77], [-7.13, 7.13, 10.97], [-5.34, 8.91, 13.14], [-7.13, 7.13, 13.35], [-7.13, 7.13, 15.18], [-7.13, 7.13, 17.0], [-5.34, 8.91, 17.22], [-7.13, 7.13, 19.4], [-5.34, 8.91, 19.62], [-5.34, 8.91, 21.44], [-5.34, 8.91, 23.27], [-7.13, 7.13, 23.48], [-5.37, 8.88, 25.63], [-7.14, 7.1, 25.81], [-7.21, 7.0, 27.61], [-7.25, 6.9, 29.42], [-5.56, 8.8, 29.72], [-3.56, 3.56, 6.88], [-1.78, 5.35, 7.12], [-1.78, 5.35, 8.95], [-1.78, 5.34, 10.77], [-3.56, 3.56, 10.97], [-1.78, 5.34, 13.14], [-3.56, 3.56, 13.35], [-3.56, 3.56, 15.18], [-3.56, 3.56, 17.0], [-1.78, 5.34, 17.22], [-3.56, 3.56, 19.4], [-1.78, 5.34, 19.62], [-1.78, 5.34, 21.44], [-1.78, 5.34, 23.27], [-3.56, 3.56, 23.48], [-1.8, 5.31, 25.73], [-3.59, 3.53, 25.99], [-3.58, 3.41, 27.84], [-3.6, 3.38, 29.78], [-1.9, 5.25, 29.6], [-3.56, 7.13, 6.88], [-5.35, 5.35, 7.12], [-5.34, 5.35, 8.95], [-5.34, 5.34, 10.77], [-3.56, 7.13, 10.97], [-5.34, 5.34, 13.14], [-3.56, 7.13, 13.35], [-3.56, 7.13, 15.18], [-3.56, 7.13, 17.0], [-5.34, 5.34, 17.22], [-3.56, 7.13, 19.4], [-5.34, 5.34, 19.62], [-5.34, 5.34, 21.44], [-5.34, 5.34, 23.27], [-3.56, 7.13, 23.48], [-5.36, 5.32, 25.67], [-3.59, 7.1, 25.89], [-3.56, 7.04, 27.71], [-3.66, 6.97, 29.57], [-5.53, 5.3, 29.68], [0.0, 0.0, 6.88], [1.78, 1.78, 7.12], [1.78, 1.78, 8.95], [-8.91, 8.91, 10.77], [-7.13, 10.69, 10.97], [1.78, 1.78, 13.14], [3.56, 3.56, 13.35], [3.56, 3.56, 15.18], [-10.69, 7.13, 17.0], [1.78, 1.78, 17.22], [3.56, 3.56, 19.4], [1.78, 1.78, 19.62], [1.78, 1.78, 21.44], [1.78, 1.78, 23.27], [0.0, 0.0, 23.48], [-8.92, 8.87, 25.64], [-0.01, -0.02, 25.75], [-7.15, 10.59, 27.55], [-7.23, 10.47, 29.33], [-8.85, 8.64, 29.81], [0.0, 3.56, 6.88], [-1.78, 1.78, 7.12], [-1.78, 1.78, 8.95], [-1.78, 1.78, 10.77], [0.0, 3.56, 10.97], [-1.78, 1.78, 13.14], [0.0, 3.56, 13.35], [0.0, 3.56, 15.18], [0.0, 3.56, 17.0], [-1.78, 1.78, 17.22], [0.0, 3.56, 19.4], [-1.78, 1.78, 19.62], [-1.78, 1.78, 21.44], [-1.78, 1.78, 23.27], [0.0, 3.56, 23.48], [-1.79, 1.74, 25.69], [0.0, 3.51, 25.98], [-0.11, 3.51, 27.81], [-0.07, 3.38, 29.74], [-1.71, 1.46, 29.63], [-1.37, 4.72, 43.39], [-3.31, 6.83, 43.54], [-5.38, 8.55, 43.55], [-3.75, 5.31, 41.35], [-3.0, 8.1, 41.3], [-5.69, 7.27, 41.3], [-4.34, 7.68, 39.14], [-6.3, 9.64, 39.15], [-2.39, 5.72, 39.16], [-1.96, 7.08, 36.92], [-4.71, 6.28, 37.0], [-3.92, 9.07, 37.01], [-1.4, 4.71, 34.81], [-3.41, 6.57, 34.74], [-5.24, 8.62, 34.81], [-7.99, 6.31, 32.73], [-3.71, 7.06, 31.52], [-5.39, 5.17, 32.54], [-6.12, 5.9, 43.39], [-8.06, 8.01, 43.54], [0.56, 2.61, 43.55], [-8.5, 6.5, 41.35], [-7.75, 9.28, 41.3], [0.25, 1.33, 41.3], [-9.1, 8.87, 39.14], [-0.36, 3.71, 39.15], [-7.14, 6.91, 39.16], [-6.7, 8.28, 36.98], [-9.5, 7.49, 36.92], [1.97, 3.15, 36.91], [-6.14, 6.0, 34.86], [-8.06, 8.0, 34.76], [0.53, 2.8, 34.56], [-0.26, 3.43, 31.62], [-6.64, 8.51, 32.61], [0.74, 1.12, 32.53], [-7.31, 10.66, 43.39], [-2.12, 2.08, 43.54], [-4.19, 3.8, 43.55], [1.0, 4.12, 41.35], [-1.81, 3.34, 41.3], [-0.93, 6.09, 41.3], [-3.16, 2.93, 39.14], [-5.11, 4.89, 39.15], [2.37, 4.53, 39.16], [-0.79, 2.33, 36.92], [-0.01, 5.09, 36.96], [-2.8, 4.3, 36.95], [-7.3, 10.64, 34.71], [1.36, 5.55, 34.74], [-4.19, 3.93, 34.56], [-3.47, 3.24, 31.7], [-1.75, 1.21, 32.47], [-1.95, 5.32, 32.42]], "largest_force_eV_per_A": 0.038}, "notes_on_the_results": {"warnings": ["The slab of Ca₂ZnN₂ carries a field, by which its levels are put 0.15 eV lower at the interface than in its middle. The values are less sure for that.", "The joined cell has rearranged, moving an atom of Ti in TiGe₂ by 2.3 Å, and another search could end elsewhere.", "Alone, the slab of TiGe₂ has rearranged, moving an atom of Ge by 1.5 Å. Its bare levels are that slab's, and the work is measured against it."]}, "run_times": ["structure search with the learned potential PET-MAD and D3 (154 atoms): 392 s on 16 vCPUs (AMD EPYC).", "r²SCAN+rVV10 potentials and edges of a bulk crystal in our DFT code (5 atoms): 7 s on 16 vCPUs (Intel Xeon).", "HSE06 band edges of a bulk crystal in our DFT code (5 atoms): 6 s on 16 vCPUs (AMD EPYC).", "r²SCAN+rVV10 relaxation of a slab in our DFT code, 3 runs (54 to 154 atoms): 125 to 1,839 s each on 16 vCPUs (AMD EPYC).", "r²SCAN+rVV10 single point of a slab in our DFT code (154 atoms): 466 s on 60 vCPUs (Intel Xeon).", "r²SCAN+rVV10 single point of a slab in our DFT code, 2 runs (54 to 100 atoms): 131 to 213 s each on 16 vCPUs (AMD EPYC)."]}